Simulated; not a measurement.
{"formula": "La2Rh7P4", "space_group": "Pmn2_1", "property": "Bader charges", "method": {"name": "r²SCAN, with Bader's analysis of the density", "program": "our DFT code", "known_error": "In our tests on over 100 crystals, our DFT code's and VASP's mean charges of an element differed by 0.01 e in the median, and by about 0.3 e at most, in perchlorates, where our DFT code's match a calculation with all the electrons."}, "notes": ["Sites are numbered by element in the order of the structure's list, and are given only where an element's atoms differ by 0.05 e or more.", "A Bader charge is not an oxidation state: in a salt it's usually smaller, and in an alloy it also counts how the atoms share the space.", "Our own script averages the atoms' charges, and gives any maximum of the density on a bond between two like atoms of a non-metal or metalloid to those atoms.", "Electrons between the atoms, as in an electride, count as an atom's unless the density has a maximum there."], "values": {"mean_charges_e": {"La": 1.61, "Rh": -0.28, "P": -0.32}, "charges_of_unlike_sites_e": {"Rh1": -0.35, "Rh2": -0.32, "Rh3": -0.23, "Rh4": -0.23, "Rh5": -0.25, "Rh6": -0.23, "Rh7": -0.32, "P1": -0.35, "P2": -0.2, "P3": -0.23, "P4": -0.48}, "mean_basin_volumes_Å3": {"La": 19.3, "Rh": 16.2, "P": 14.4}}, "structure": {"cell": {"a": 3.96, "b": 9.681, "c": 10.952}, "sites": [["La", "2a", 0, 0.0504, 0], ["La", "2a", 0, 0.4401, 0.221], ["Rh", "2a", 0, 0.0844, 0.7078], ["Rh", "2a", 0, 0.1901, 0.4223], ["Rh", "2a", 0, 0.4026, 0.9193], ["Rh", "2a", 0, 0.4396, 0.527], ["Rh", "2a", 0, 0.7453, 0.0996], ["Rh", "2a", 0, 0.7776, 0.3429], ["Rh", "2a", 0, 0.8003, 0.7343], ["P", "2a", 0, 0.0245, 0.2779], ["P", "2a", 0, 0.3158, 0.7181], ["P", "2a", 0, 0.654, 0.9119], ["P", "2a", 0, 0.6853, 0.5387]], "relaxed_in": "r²SCAN", "starting_structure": "a guess, made by putting other elements into another crystal's structure, and relaxing or resizing it with learned potentials"}, "ground_state": {"method": "r²SCAN", "program": "our DFT code", "energy_above_hull_meV_per_atom": 0, "magnetic_order": "none"}, "run_times": {"this_property": ["Our DFT code, r²SCAN single point with Bader charges (26 atoms, 216 k-points): 60 s on 16 vCPUs (AMD EPYC)."]}}